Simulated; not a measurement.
{"series": "Adsorption of iPrOH on the Cl-ended (100) faces of Si and Ge", "what_changes": "the share of Ge", "about": "These values are gathered from the members' own records, and the series may have further members that aren't given here. A pair of members is compared in the methods that have both. The methods disagree on it if two put it in opposite orders, each by more than any stated margin, and it's otherwise too close to tell if one is within that margin. Signs are counted likewise. A percentage is null where the mean size is within the margin. Agreement between methods doesn't show that they're right.", "quantities": [{"quantity": "adsorption energy, in eV", "methods_and_checks": ["Plane-wave PAW DFT, with one adsorbate in a periodic slab's cell. A learned potential proposed the poses, r²SCAN+rVV10 relaxed the best, and the other functionals took its lowest structure, which they relaxed again on metals and left as it was elsewhere, so another form may be lower in them. Each value is for the lowest structure found in which the adsorbate stays whole, counted from the clean slab and the free adsorbate, and is negative for binding. A member that reacted in every start, or in effect in its lowest structure, is missing. Reactions weren't searched for and no barrier was calculated, so a member with no remark on a lower product may be only metastable too. Members can also differ in their cell, as each one's coverage shows, and unlike surfaces in their slab's thickness and in how fully they're ended."], "members": [{"member": "Si(100)-(2×1), with one Cl on each dimer atom", "note": "0.8 per nm²; no bond to the surface; its class is unchecked against measurements", "r²SCAN+rVV10": -0.29, "rev-vdW-DF2": -0.25, "RPBE-D3": -0.25, "HSE06-D3": -0.28, "ωB97M-V": -0.31}, {"member": "Si₀.₅Ge₀.₅(100)-(2×1), with one Cl on each dimer atom", "note": "0.8 per nm²; hydrogen-bonded; its class is unchecked against measurements", "r²SCAN+rVV10": -0.32, "rev-vdW-DF2": -0.27, "RPBE-D3": -0.18, "HSE06-D3": -0.27, "ωB97M-V": -0.38}, {"member": "Ge(100)-(2×1), with one Cl on each dimer atom", "note": "0.8 per nm²; no bond to the surface; its class is unchecked against measurements", "r²SCAN+rVV10": -0.41, "rev-vdW-DF2": -0.36, "RPBE-D3": -0.29, "HSE06-D3": -0.35, "ωB97M-V": -0.48}], "agreement": {"margin": 0.05, "all methods": {"on_each_member's_sign": {"agree": 3, "disagree": 0}, "on_each_pair's_order": {"agree": 1, "disagree": 1, "too_close_to_tell": 1}}, "rev-vdW-DF2 against r²SCAN+rVV10": {"on_each_member's_sign": {"agree": 3, "disagree": 0}, "on_each_pair's_order": {"agree": 2, "disagree": 0, "too_close_to_tell": 1}, "mean_difference": 0.0467, "mean_absolute_difference_as_percent_of_the_mean_size": 13.7, "mean_absolute_difference_in_changes_between_members_as_percent_of_their_mean_size": 8.3}, "RPBE-D3 against r²SCAN+rVV10": {"on_each_member's_sign": {"agree": 3, "disagree": 0}, "on_each_pair's_order": {"agree": 1, "disagree": 0, "too_close_to_tell": 2}, "mean_difference": 0.1, "mean_absolute_difference_as_percent_of_the_mean_size": 29.4, "mean_absolute_difference_in_changes_between_members_as_percent_of_their_mean_size": 83.3}, "HSE06-D3 against r²SCAN+rVV10": {"on_each_member's_sign": {"agree": 3, "disagree": 0}, "on_each_pair's_order": {"agree": 2, "disagree": 0, "too_close_to_tell": 1}, "mean_difference": 0.04, "mean_absolute_difference_as_percent_of_the_mean_size": 11.8, "mean_absolute_difference_in_changes_between_members_as_percent_of_their_mean_size": 41.7}, "ωB97M-V against r²SCAN+rVV10": {"on_each_member's_sign": {"agree": 3, "disagree": 0}, "on_each_pair's_order": {"agree": 2, "disagree": 0, "too_close_to_tell": 1}, "mean_difference": -0.05, "mean_absolute_difference_as_percent_of_the_mean_size": 14.7, "mean_absolute_difference_in_changes_between_members_as_percent_of_their_mean_size": 41.7}}}]}